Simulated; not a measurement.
{"formula": "SrVOF5", "space_group": "Pbcm", "property": "Bader charges", "method": {"name": "r²SCAN, with Bader's analysis of the density", "program": "our DFT code", "known_error": "In our tests on over 100 crystals, our DFT code's and VASP's mean charges of an element differed by 0.01 e in the median, and by about 0.3 e at most, in perchlorates, where our DFT code's match a calculation with all the electrons."}, "notes": ["Sites are numbered by element in the order of the structure's list, and are given only where an element's atoms differ by 0.05 e or more.", "A Bader charge is not an oxidation state: in a salt it's usually smaller, and in an alloy it also counts how the atoms share the space.", "Our own script averages the atoms' charges, and gives any maximum of the density on a bond between two like atoms of a non-metal or metalloid to those atoms.", "The remaining notes are on the crystal's structure and ground state.", "In our tests on thirteen oxides of pentavalent V, the gap in r²SCAN was from 13% narrower than the measured one to 30% wider, and more often wider."], "structure": {"cell": {"a": 4.754, "b": 9.703, "c": 9.34}, "sites": [["Sr", "4c", 0.0039, 0.25, 0], ["V", "4d", 0.3953, 0.5487, 0.25], ["O", "4d", 0.3532, 0.9441, 0.25], ["F", "4d", 0.0515, 0.6883, 0.25], ["F", "8e", 0.1778, 0.0315, 0.6105], ["F", "8e", 0.5132, 0.6694, 0.1108]], "relaxed_in": "r²SCAN", "starting_structure": "a guess, made by putting other elements into another crystal's structure, and relaxing or resizing it with learned potentials"}, "values": {"mean_charges_e": {"Sr": 1.77, "V": 2.47, "O": -0.67, "F": -0.71}, "charges_of_unlike_sites_e": {"F1": -0.81, "F2": -0.69, "F3": -0.69}, "mean_basin_volumes_Å3": {"Sr": 17.0, "V": 6.1, "O": 16.1, "F": 13.7}}, "ground_state": {"method": "r²SCAN", "program": "our DFT code", "energy_above_hull_meV_per_atom": 0, "magnetic_order": "none"}, "run_times": {"this_property": ["Our DFT code, r²SCAN single point with Bader charges (32 atoms, 90 k-points): 17 s on 16 vCPUs (AMD EPYC)."]}}